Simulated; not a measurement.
{"series": "Wet etching by water, helped by H₃PO₄, with 3 further water molecules: SiF₃ bound to another Si through O", "what_changes": "the group that leaves", "about": "These values are gathered from the members' own records, and the series may have further members that aren't given here. A pair of members is compared in the methods that have both. The methods disagree on it if two put it in opposite orders, each by more than any stated margin, and it's otherwise too close to tell if one is within that margin. Signs are counted likewise. A percentage is null where the mean size is within the margin. Agreement between methods doesn't show that they're right.", "quantities": [{"quantity": "the free-energy barrier at 25 °C, in kJ/mol, as the largest rise from the separate reactants, their complex or an intermediate", "methods_and_checks": ["Each cluster is a free molecule, whose name gives the bond that breaks after a dash, or as atoms 1 and 2 of its SMILES, and one step's rate isn't a film's etch rate. The functionals' values are def2-TZVPD single points by PySCF 2.15.1, in SMD water unless another continuum is named, on B3LYP-D4's structures, which a learned potential proposed, and with B3LYP-D4's vibrations. Any CCSD(T) is Psi4 1.11's DLPNO, with MP2's correction to the basis limit and ωB97M-V's solvation. The separate reactants are the cluster alone, and the etchant with its waters, each at 1 mol/L but for water, which is pure. Every method's barrier is along the path whose top is the lowest found by ωB97M-V, though it may start from a minimum beside that path, and every method's highest free energy is on that same path, which needn't be the lowest by the other methods. These calculations missed their check against measurements. ωB97M-V's barriers are 13 kJ/mol (17%) off on average for molecules in water, and order 49 of 53 clearly different pairs rightly, but its differences are about as far off as the measured ones are large. Against films' etch rates it's 27 kJ/mol (30%) off for Si, Ge and their compounds, and 44 (54%) too low for metals' oxides. It orders only 24 of 35 clear pairs of films rightly, and wrongly makes nitride faster than silica in dilute HF, and Ge slower than Si in H₂O₂.", "Water's own path also runs in such a bath, so a barrier above water's doesn't mean that this etchant slows the step."], "members": [{"member": "SiF₃–OSi(CH₃)₃", "note": "Associative.", "ωB97M-V": 55.9, "PBE0-D3(BJ)": 58.9, "r²SCAN-D4": 53.3, "LC-ωPBE-D3(BJ)": 58.7, "ωB97M-V in C-PCM": 72.9}, {"member": "SiF₃–OSi(NH₂)₃", "note": "Associative. Its record lists a doubt.", "ωB97M-V": 41.0, "PBE0-D3(BJ)": 40.6, "r²SCAN-D4": 35.3, "LC-ωPBE-D3(BJ)": 39.5, "ωB97M-V in C-PCM": 43.3}, {"member": "SiF₃–OSi(OH)₃", "note": "Associative.", "ωB97M-V": 39.8, "PBE0-D3(BJ)": 43.5, "r²SCAN-D4": 35.7, "LC-ωPBE-D3(BJ)": 40.7, "ωB97M-V in C-PCM": 48.9}, {"member": "SiF₃–OSi(OSiH₃)₃", "note": "Associative. Its record lists a doubt.", "ωB97M-V": 31.2, "PBE0-D3(BJ)": 34.2, "r²SCAN-D4": 33.6, "LC-ωPBE-D3(BJ)": 34.0, "ωB97M-V in C-PCM": 39.8}, {"member": "SiF₃–OSi(OH)₂F", "note": "Associative. Its record lists a doubt.", "ωB97M-V": 39.0, "PBE0-D3(BJ)": 39.8, "r²SCAN-D4": 36.4, "LC-ωPBE-D3(BJ)": 41.4, "ωB97M-V in C-PCM": 51.6}, {"member": "SiF₃–OSi(OH)F₂", "note": "Associative. Its record lists a doubt.", "LC-ωPBE-D3(BJ)": 55.4, "ωB97M-V in C-PCM": 45.8}, {"member": "SiF₃–OSiF₃", "note": "Associative. Its record lists a doubt.", "ωB97M-V": 29.9, "PBE0-D3(BJ)": 38.1, "r²SCAN-D4": 29.9, "LC-ωPBE-D3(BJ)": 34.7, "ωB97M-V in C-PCM": 40.7}]}, {"quantity": "the path's highest free energy above the separate reactants at 25 °C, in kJ/mol", "methods_and_checks": ["Each cluster is a free molecule, whose name gives the bond that breaks after a dash, or as atoms 1 and 2 of its SMILES, and one step's rate isn't a film's etch rate. The functionals' values are def2-TZVPD single points by PySCF 2.15.1, in SMD water unless another continuum is named, on B3LYP-D4's structures, which a learned potential proposed, and with B3LYP-D4's vibrations. Any CCSD(T) is Psi4 1.11's DLPNO, with MP2's correction to the basis limit and ωB97M-V's solvation. The separate reactants are the cluster alone, and the etchant with its waters, each at 1 mol/L but for water, which is pure. Every method's barrier is along the path whose top is the lowest found by ωB97M-V, though it may start from a minimum beside that path, and every method's highest free energy is on that same path, which needn't be the lowest by the other methods. These calculations missed their check against measurements. ωB97M-V's barriers are 13 kJ/mol (17%) off on average for molecules in water, and order 49 of 53 clearly different pairs rightly, but its differences are about as far off as the measured ones are large. Against films' etch rates it's 27 kJ/mol (30%) off for Si, Ge and their compounds, and 44 (54%) too low for metals' oxides. It orders only 24 of 35 clear pairs of films rightly, and wrongly makes nitride faster than silica in dilute HF, and Ge slower than Si in H₂O₂.", "Water's own path also runs in such a bath, so a barrier above water's doesn't mean that this etchant slows the step."], "members": [{"member": "SiF₃–OSi(CH₃)₃", "ωB97M-V": 55.9, "PBE0-D3(BJ)": 58.9, "r²SCAN-D4": 53.3, "LC-ωPBE-D3(BJ)": 58.7, "ωB97M-V in C-PCM": 72.9}, {"member": "SiF₃–OSi(NH₂)₃", "ωB97M-V": 11.5, "PBE0-D3(BJ)": 8.4, "r²SCAN-D4": 0.3, "LC-ωPBE-D3(BJ)": 6.3, "ωB97M-V in C-PCM": 21.4}, {"member": "SiF₃–OSi(OH)₃", "ωB97M-V": 39.8, "PBE0-D3(BJ)": 43.5, "r²SCAN-D4": 35.7, "LC-ωPBE-D3(BJ)": 40.7, "ωB97M-V in C-PCM": 48.9}, {"member": "SiF₃–OSi(OSiH₃)₃", "ωB97M-V": 31.2, "PBE0-D3(BJ)": 34.2, "r²SCAN-D4": 27.9, "LC-ωPBE-D3(BJ)": 30.2, "ωB97M-V in C-PCM": 39.8}, {"member": "SiF₃–OSi(OH)₂F", "ωB97M-V": 38.6, "PBE0-D3(BJ)": 37.2, "r²SCAN-D4": 29.4, "LC-ωPBE-D3(BJ)": 38.6, "ωB97M-V in C-PCM": 51.6}, {"member": "SiF₃–OSi(OH)F₂", "ωB97M-V": 37.8, "LC-ωPBE-D3(BJ)": 39.5, "ωB97M-V in C-PCM": 43.6}, {"member": "SiF₃–OSiF₃", "ωB97M-V": 29.9, "PBE0-D3(BJ)": 38.1, "r²SCAN-D4": 29.9, "LC-ωPBE-D3(BJ)": 34.7, "ωB97M-V in C-PCM": 40.7}]}]}